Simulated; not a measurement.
{"formula": "Sc4Ni2AlGe4", "space_group": "C2/m", "property": "Bader charges", "method": {"name": "r²SCAN, with Bader's analysis of the density", "program": "our DFT code", "known_error": "In our tests on over 100 crystals, our DFT code's and VASP's mean charges of an element differed by 0.01 e in the median, and by about 0.3 e at most, in perchlorates, where our DFT code's match a calculation with all the electrons."}, "notes": ["Sites are numbered by element in the order of the structure's list, and are given only where an element's atoms differ by 0.05 e or more.", "A Bader charge is not an oxidation state: in a salt it's usually smaller, and in an alloy it also counts how the atoms share the space.", "Our own script averages the atoms' charges, and gives any maximum of the density on a bond between two like atoms of a non-metal or metalloid to those atoms.", "Electrons between the atoms, as in an electride, count as an atom's unless the density has a maximum there."], "structure": {"cell": {"a": 14.531, "b": 3.996, "c": 6.64, "beta": 107.62}, "sites": [["Sc", "4i", 0.3446, 0, 0.0675], ["Sc", "4i", 0.4131, 0, 0.6168], ["Ni", "4i", 0.2224, 0, 0.6243], ["Al", "2a", 0, 0, 0], ["Ge", "4i", 0.0668, 0, 0.668], ["Ge", "4i", 0.192, 0, 0.2427]], "relaxed_in": "r²SCAN", "starting_structure": "a guess, made by putting other elements into a structure that a learned potential had relaxed, and scaling its cell"}, "values": {"mean_charges_e": {"Sc": 1.52, "Ni": -0.5, "Al": 0.54, "Ge": -1.41}, "charges_of_unlike_sites_e": {"Ge1": -1.49, "Ge2": -1.32}, "mean_basin_volumes_Å3": {"Sc": 11.4, "Ni": 14.5, "Al": 16.8, "Ge": 23.1}}, "ground_state": {"method": "r²SCAN", "program": "our DFT code", "energy_above_hull_meV_per_atom": 25, "magnetic_order": "none"}, "run_times": {"this_property": ["Our DFT code, r²SCAN single point with Bader charges (11 atoms, 540 k-points): 25 s on 16 vCPUs (AMD EPYC)."]}}